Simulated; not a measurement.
{"formula": "NaSi3As3", "space_group": "Pbam", "property": "band gap", "method": {"name": "HSE06, without phonons or spin–orbit coupling, but for the values that name the coupling", "program": "dft", "known_error": "In our tests on 150 semiconductors to which it gave 1 to 4 eV, HSE06 missed the measured gap by 0.3 eV on average, and was up to about 1 eV too narrow in ionic ones."}, "notes": ["HSE06's band edges were sought on its k-mesh, at points where the ground state's bands lie at or near their edges, and where its own levels pointed to a narrower gap. So a place that symmetry doesn't fix is usually taken from those bands, and is only rough.", "Coordinates of k are in the reciprocal axes of the conventional cell."], "values": {"band_gap_eV": 2.02, "gap_type": "indirect", "valence_top_at": "Γ", "conduction_bottom_at": "near k = (0.38, 0, 0.5)", "least_direct_gap_eV": 2.05, "least_direct_gap_at": "Γ", "band_gap_with_spin_orbit_eV": 2.01}, "structure": {"cell": {"a": 10.065, "b": 18.033, "c": 3.647}, "sites": [["Na", "4g", 0.1648, 0.2031, 0], ["Si", "4g", 0.1119, 0.985, 0], ["Si", "4g", 0.1741, 0.8601, 0], ["Si", "4h", 0.0947, 0.4633, 0.5], ["As", "4g", 0.0883, 0.3799, 0], ["As", "4h", 0.1062, 0.7879, 0.5], ["As", "4h", 0.217, 0.0462, 0.5]], "relaxed_in": "r²SCAN", "starting_structure": "a guess, made by putting other elements into another crystal's structure, and relaxing or resizing it with learned potentials"}, "ground_state": {"method": "r²SCAN", "program": "dft", "energy_above_hull_meV_per_atom": 0, "band_gap_eV": 1.69, "magnetic_order": "none"}, "notes_on_the_results": {"notes": ["The gap with spin–orbit coupling is HSE06's, less the 0.01 eV that the coupling takes from the gap in r²SCAN on this structure."]}, "run_times": {"this_property": ["HSE06 single point with band energies (28 atoms, 24 k-points, bands at 8 k-points): 49 s on 32 vCPUs (Intel Xeon).", "r²SCAN+SOC single point with band energies (28 atoms, 16 k-points, with a search for the band edges over many further k-points): 56 s on 16 vCPUs (Intel Xeon).", "Together these used 41 vCPU-minutes.", "Of these, the runs added for a study of the band edges with spin–orbit coupling (methods run: r²SCAN+SOC) used 15 vCPU-minutes.", "A calculation may also rest on runs that weren't added for it."]}}